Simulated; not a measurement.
{"series": "Diffusion of Zr in place of Co, with one Co vacancy, along grain boundaries of CoAl (CsCl type)", "what_changes": "the boundary", "about": "These values are gathered from the members' own records, and the series may have further members that aren't given here. A pair of members is compared in the methods that have both. The methods disagree on it if two put it in opposite orders, each by more than any stated margin, and it's otherwise too close to tell if one is within that margin. Signs are counted likewise. A percentage is null where the mean size is within the margin. Agreement between methods doesn't show that they're right.", "quantities": [{"quantity": "migration barrier in the easiest direction, in eV", "methods_and_checks": ["Each migration barrier counts from the lowest state in its own cell, so a boundary that binds the mover can have a higher one than the crystal and still carry more. A migration barrier leaves out the cost of forming the defect. Antisites weren't sought beside a guest, while one of the host's own defects stands for any small group that was found with that atom less or more. Too few measurements could be compared to pass or fail our migration barriers in conducting compounds. The mean error of r²SCAN was 1.56 eV for 3 loosely measured activation energies of guests in films of TiN (205% of their size, with all of ours too high). Such measurements disagree widely, and a film may have open gaps between its grains."], "members": [{"member": "Σ3 (112)[1-10] symmetric tilt boundary"}, {"member": "Σ5 (310)[001] symmetric tilt boundary"}]}, {"quantity": "segregation energy of the lowest state, in eV (negative where it's bound)"}, {"quantity": "migration barrier in the easiest direction less the perfect crystal's, in eV", "methods_and_checks": ["Each migration barrier counts from the lowest state in its own cell, so a boundary that binds the mover can have a higher one than the crystal and still carry more. A migration barrier leaves out the cost of forming the defect. Antisites weren't sought beside a guest, while one of the host's own defects stands for any small group that was found with that atom less or more. Too few measurements could be compared to pass or fail our migration barriers in conducting compounds. The mean error of r²SCAN was 1.56 eV for 3 loosely measured activation energies of guests in films of TiN (205% of their size, with all of ours too high). Such measurements disagree widely, and a film may have open gaps between its grains."], "members": [{"member": "Σ3 (112)[1-10] symmetric tilt boundary"}, {"member": "Σ5 (310)[001] symmetric tilt boundary"}]}, {"quantity": "activation energy of that mover's dilute flux in the easiest direction less the perfect crystal's, in eV (with the segregation energy counted)", "methods_and_checks": ["Each migration barrier counts from the lowest state in its own cell, so a boundary that binds the mover can have a higher one than the crystal and still carry more. A migration barrier leaves out the cost of forming the defect. Antisites weren't sought beside a guest, while one of the host's own defects stands for any small group that was found with that atom less or more. Too few measurements could be compared to pass or fail our migration barriers in conducting compounds. The mean error of r²SCAN was 1.56 eV for 3 loosely measured activation energies of guests in films of TiN (205% of their size, with all of ours too high). Such measurements disagree widely, and a film may have open gaps between its grains."]}]}